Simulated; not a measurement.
{"property": "nucleation of a metal on a surface: a small cluster, flat against heaped", "metal": "Al", "atoms": 4, "substrate": "Rh(111)", "series": ["Al clusters on Rh(111), by the number of atoms", "Clusters of 4 atoms on Rh(111), by the metal", "Clusters of 4 Al atoms, by the substrate"], "slab": "The slab was cut from the bulk crystal, and its lowest 32 atoms are held. Its cell has 64 atoms.", "method": "Plane-wave PAW DFT, with a dipole correction, a 3×3 k-mesh and 0.15 eV of Gaussian smearing, from which the energies are extrapolated to none. PBEsol (cutoff 420 eV) chose the structures. r²SCAN+rVV10 (450 eV) and RPBE (420 eV) relaxed those again wherever they give a value, with no wider search. Each of these has its own lattice constant. In the DFT code each final energy had a search for lower electronic states with collinear spins, which doesn't try every magnetic order. There is no spin–orbit, zero-point or thermal term, and no vibrations were calculated. The free atom is in each method's lowest state, which needn't be the real atom's.", "search": "The learned potentials PET-MAD-S v1.6.0 and PET-OMat-S v1.0.0 (with D3) relaxed 200 random, grown and altered starts, and any that split or came within 4.3 Å of its periodic image was dropped. PBEsol at 420 eV on a 2×2 k-mesh shifted off Γ began to relax 17 of their low structures, and went on with 7, of which 4 had the full settings. A potential also chose some of the relaxations' steps, but every structure here ends on DFT's own forces (at most 0.06 eV/Å, or 0.08 in the other relaxed methods).", "definitions": "A cluster is heaped if an atom sits on top of others, or stands over 1.2 Å above one and clearly further from the slab, so an upright one counts. Any other is called flat, and can be tilted, puckered or even three-dimensional. Either may be a saddle. One under which a bond of the slab has parted counts apart, as reacted. Reactions, alloying and defects weren't searched for. But for their difference, the energies are of the lower of flat and heaped, and a positive binding is a gain.", "known_errors": "This method missed our own marks against measurements. In r²SCAN+rVV10, dimers' binding on metals had a median error of 47% (0.09 eV; always guessing the measured median gives 34%), too strong in 6 of 14, with the right sign in 10 of 11 changes over 0.1 eV. Lone atoms' binding, nearly all on metals, had a median error of 26% (0.53 eV; always guessing the measured median gives 15%), too strong in 21 of 26, with the right sign in 48 of 62 changes over 0.1 eV. Whether the flat cluster of six is the lower gave the observed wetting in 50 of 59 pairs, and wrongly said 'wets' in 9 and 'does not wet' in 0, while guessing that metals alone are wetted gets 50. No nitride, silica or passivated face was among these. A search of twice the effort from another seed, on 25 random pairs of this sort, ended over 0.1 eV lower for 8 of 129 structures and as much higher for 1 (by at most 1.2 eV, or 11% of that one's binding against free atoms). It found 6 forms that the first hadn't, and missed 3. With a denser mesh (and a metal one layer thicker) or a wider sheet, the binding per atom of 12 clusters of four against free atoms moved by at most 0.09 eV (2%). Heaped less flat moved by at most 0.11 eV (10% of its mean size), but for one case whose new search missed the lowest heap, by 2.0 eV.", "doubts": ["Some of these results are doubtful; see the notes after them."], "energies_eV": {"heaped less flat, for the whole cluster (positive if flat is lower)": {"PBEsol": 1.79, "r²SCAN+rVV10": 1.84, "RPBE": 1.45}, "binding per atom, against lone adatoms": {"PBEsol": 0.15, "r²SCAN+rVV10": 0.14, "RPBE": 0.15}, "binding of the last atom, against a lone adatom": {"PBEsol": 0.12, "r²SCAN+rVV10": 0.12, "RPBE": 0.13}, "energy per atom over the bulk metal": {"PBEsol": -1.09, "r²SCAN+rVV10": -1.15, "RPBE": -0.95}, "binding per atom, against free atoms": {"PBEsol": 4.9, "r²SCAN+rVV10": 4.89, "RPBE": 4.11}, "binding against two clusters, of 2 and 2 atoms": {"PBEsol": 0.45, "r²SCAN+rVV10": 0.45, "RPBE": 0.43}}, "agreement_on_the_sign": {"heaped less flat, for the whole cluster (positive if flat is lower)": "all 3 methods agree", "binding per atom, against lone adatoms": "all 3 methods agree"}, "structures_in_PBEsol": {"surface_cell_ang": [[10.69, 0.0], [5.35, 9.26]], "flat": {"shape": "planar", "raised_atoms": 0, "distances_between_neighbours_ang": [2.75, 2.76, 2.77, 2.8], "each_atom's_nearest_in_the_slab_ang": ["Rh 2.40, Rh 2.43, Rh 2.46", "Rh 2.40, Rh 2.46, Rh 2.47", "Rh 2.46, Rh 2.48, Rh 2.50", "Rh 2.40, Rh 2.46, Rh 2.47"], "heights_over_the_clean_slab's_highest_atom_but_H_ang": [1.89, 1.92, 1.99, 1.93], "largest_move_of_a_slab_atom_but_H_ang": 0.09, "bader_charge_e": 4.55, "atoms'_Hirshfeld_moments_muB": [0.0, 0.0, 0.0, 0.0], "moment_of_the_cell_muB": 0.0, "work_function_eV": 4.42, "binding_within_the_cluster_lifted_off_and_frozen_eV": 5.91, "binding_of_that_frozen_cluster_to_the_slab_eV": 13.69, "distance_to_its_periodic_image_ang": 5.2, "atoms_from_its_middle_ang": ["Al 2.04 2.39 -0.04", "Al -2.07 0.02 -0.01", "Al 0.70 -0.01 0.06", "Al -0.67 -2.40 0.00"], "nearest_slab_atoms_ang": ["Rh 3.41 3.09 -1.88", "Rh -3.38 0.79 -1.87", "Rh -0.65 -3.92 -1.86", "Rh 0.62 3.12 -1.89", "Rh 2.06 0.73 -1.86", "Rh -2.04 -1.58 -1.88", "Rh 0.73 -1.58 -1.86", "Rh -0.66 0.81 -1.87"]}, "heaped": {"shape": "three-dimensional", "raised_atoms": 1, "distances_between_neighbours_ang": [2.59, 2.59, 2.59, 3.1, 3.1, 3.1], "each_atom's_nearest_in_the_slab_ang": ["Rh 2.36, Rh 2.52, Rh 2.52", "Rh 2.36, Rh 2.52, Rh 2.52", "Rh 2.36, Rh 2.52, Rh 2.52", "Rh 4.06"], "heights_over_the_clean_slab's_highest_atom_but_H_ang": [1.95, 1.95, 1.95, 3.83], "largest_move_of_a_slab_atom_but_H_ang": 0.1, "bader_charge_e": 3.33, "atoms'_Hirshfeld_moments_muB": [0.0, 0.0, 0.0, 0.0], "moment_of_the_cell_muB": 0.0, "work_function_eV": 4.41, "binding_within_the_cluster_lifted_off_and_frozen_eV": 6.5, "binding_of_that_frozen_cluster_to_the_slab_eV": 11.31, "distance_to_its_periodic_image_ang": 7.6, "atoms_from_its_middle_ang": ["Al 1.55 0.90 -0.47", "Al -1.55 0.90 -0.47", "Al 0.00 -1.79 -0.47", "Al 0.00 0.00 1.41"], "nearest_slab_atoms_ang": ["Rh 0.00 -3.15 -2.40", "Rh -2.73 1.58 -2.40", "Rh 2.73 1.58 -2.40", "Rh 0.00 1.59 -2.33", "Rh 1.38 -0.79 -2.33", "Rh -1.38 -0.79 -2.33"]}}, "lone_adatom": {"binding_against_the_free_atom_eV": {"PBEsol": 4.75, "r²SCAN+rVV10": 4.75, "RPBE": 3.96}, "in_PBEsol": {"each_atom's_nearest_in_the_slab_ang": ["Rh 2.40, Rh 2.40, Rh 2.40"], "heights_over_the_clean_slab's_highest_atom_but_H_ang": [1.8], "largest_move_of_a_slab_atom_but_H_ang": 0.09, "bader_charge_e": 1.24, "atoms'_Hirshfeld_moments_muB": [0.0], "moment_of_the_cell_muB": 0.0, "work_function_eV": 4.85}}, "free_atom's_unpaired_electrons": {"PBEsol": 1.0, "r²SCAN+rVV10": 1.0, "RPBE": 1.0}, "bulk_metal_cohesive_energy_eV": {"PBEsol": 3.81, "r²SCAN+rVV10": 3.74, "RPBE": 3.16}, "clean_slab_in_PBEsol": {"work_function_eV": 5.29}, "other_runs": "Those of the lone adatom, the clean slab and the other references are in this pair's record of two atoms, and each smaller cluster's in its own.", "notes_on_the_results": {"doubts": ["With 4 Al a learned potential gave a lower structure that came too near its periodic image, such as an endless chain, so a larger cell may hold a lower and longer shape.", "The program questioned the state or energy of the flat cluster in r²SCAN+rVV10 (lower_energy_magnetic_state).", "The clean slab is magnetic in r²SCAN+rVV10, which may be an artefact, and the energies there include whatever of that magnetism the metal quenches."]}, "run_times": ["search for a cluster's structures on the learned potential PET-MAD-S v1.6.0 (68 atoms): 485 s on 8 vCPUs (AMD EPYC).", "search for a cluster's structures on the learned potential PET-OMat-S v1.0.0 (68 atoms): 379 s on 8 vCPUs (AMD EPYC).", "PBEsol points of a first look at a cluster (first steps chosen on PET-MAD-S v1.6.0, corrected to them), in the DFT code, 8 runs (68 atoms): 62 to 165 s each on 8 vCPUs (AMD EPYC, AMD EPYC 9755).", "PBEsol points of a first look at a cluster (first steps chosen on PET-OMat-S v1.0.0, corrected to them), in the DFT code, 9 runs (68 atoms): 55 to 195 s each on 8 vCPUs (AMD EPYC, AMD EPYC 9755, Intel Xeon).", "PBEsol points that relax a cluster (first steps chosen on PET-MAD-S v1.6.0, corrected to them), in the DFT code (68 atoms): 43 s on 8 vCPUs (AMD EPYC).", "PBEsol points that relax a cluster, with the search for lower states (first steps chosen on PET-MAD-S v1.6.0, corrected to them), in the DFT code, 2 runs (68 atoms): 355 to 403 s each on 16 vCPUs (AMD EPYC, Intel Xeon).", "PBEsol points that relax a cluster, with the search for lower states (first steps chosen on PET-OMat-S v1.0.0, corrected to them), in the DFT code, 2 runs (68 atoms): 491 to 502 s each on 16 vCPUs (Intel Xeon).", "r²SCAN+rVV10 points that relax a cluster, with the search for lower states (first steps chosen on PET-MAD-S v1.6.0, corrected to them), in the DFT code, 2 runs (68 atoms): 444 to 786 s each on 16 vCPUs (AMD EPYC).", "RPBE points that relax a cluster, with the search for lower states (first steps chosen on PET-MAD-S v1.6.0, corrected to them), in the DFT code, 2 runs (68 atoms): 309 to 399 s each on 16 vCPUs (AMD EPYC).", "PBEsol single points of a cluster lifted off its slab, with the search for lower states, in the DFT code, 2 runs (4 atoms): 15 to 44 s each on 8 vCPUs (AMD EPYC, Intel Xeon)."]}